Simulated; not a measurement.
{"material": "P4₃2₁2 ZnP₂(001) on R-3m NaHoS₂(10-14)", "family": "junctions of semiconductors and insulators", "design": {"substrate": "NaHoS2", "film": "ZnP2", "fit": 1}, "method": "One abrupt interface between two stoichiometric slabs in vacuum, at 0 K, with the film strained to the substrate. Indices are on the axes of each space group's standard setting. Each crystal was relaxed beforehand in r²SCAN+rVV10 in VASP. The learned potential PET-MAD ranked its faces and endings, and with D3 chose the arrangement, and but for magnetic metals and some other magnets set the film's thinning and inner displacements and each slab's far face, which DFT holds as they are. r²SCAN+rVV10 in our DFT code (PAW, 480 eV, dipole correction) relaxed up to 6 Å on each side of the interface, and the same atoms of each slab alone, for up to three pairs of endings. The values are those of the pair with the highest work of separation less the cost of its two cuts, which is the potential's less what the bare slabs gain in DFT. Band edges are those of the unstrained bulk crystals in HSE06, plus any spin–orbit shift from r²SCAN in VASP, lined up by the atoms' potentials in each slab's middle, and followed to the interface along any field there.", "check_against_measurements": {"summary": "The valence offsets were compared with published measurements on 103 pairs, whatever face was measured, and the conduction offsets on 40, many of them derived from measured gaps. They were 0.91 and 0.93 eV off (root mean square). Half of the valence offsets were within 0.38 eV, but 19 missed by over 1 eV, and the worst by 3.9 eV. Sorted afterwards, those with a face that is said to be made neutral by a partly filled plane, or with a warning of a field, did no better than predicting no change, and those with a gap of over 6 eV were about 1.2 eV off. The work and the dipole are unchecked. About a fifth of the library was added after this comparison: most of its magnets, ordered alloys and semimetals, every crystal of over 24 atoms, and those with Pr, Nd or a noble gas.", "properties": {"valence offset": {"bar": "missed, with a mean error in a change of 0.92 eV, against a bar of 0.35 and 1.76 for predicting no change", "least_change_taken_as_resolved": "0.95 eV"}, "conduction offset": {"bar": "missed, with a mean error in a change of 0.70 eV, against a bar of 0.35 and 1.42 for predicting no change", "least_change_taken_as_resolved": "0.95 eV"}}}, "known_limit": "Where our DFT code holds a lanthanide's 4f shell in the core, it uses pslibrary's PAW files with an added f projector. That projector was set by agreement with VASP, so a repeat in VASP isn't wholly independent.", "warnings": ["The 4f electrons of Ho are held in the core, as for a trivalent atom, by pslibrary's PAW files with an added f projector that was set by agreement with VASP.", "Nothing tests how far the two crystals would react in time, or whether this interface could be grown. Other faces, endings or oxygen contents can give very different values."], "substrate": {"formula": "NaHoS2", "space_group": "R-3m", "lattice_lengths_A": [3.932, 3.932, 19.651], "face": "(10-14)", "cells_in_the_ending": 1, "outer_planes_before_relaxing": "NaHoS₂, NaHoS₂ at 2.9 Å", "on_the_relaxed_bare_face": "each element's outermost atom lies at a depth of 0.0 Å for S, 0.1 Å for Na and 0.3 Å for Ho", "hse06_gap_eV": 3.11, "r2scan_rvv10_gap_without_spin_orbit_coupling_eV": 2.61, "spin_orbit_coupling_included": true, "bare_ionisation_energy_eV": 5.76, "bare_electron_affinity_eV": 2.65}, "film": {"formula": "ZnP2", "space_group": "P4_32_12", "lattice_lengths_A": [5.037, 5.037, 18.366], "face": "(001)", "cells_in_the_ending": 1, "outer_planes_before_relaxing": "ZnP, P₂ at 1.4 Å, ZnP at 2.7 Å", "on_the_relaxed_bare_face": "each element's outermost atom lies at a depth of 0.0 Å for P and 0.4 Å for Zn", "note": "The lattice lengths are the unstrained crystal's, and the bare levels the strained film's.", "hse06_gap_eV": 2.12, "r2scan_rvv10_gap_without_spin_orbit_coupling_eV": 1.59, "spin_orbit_coupling_included": true, "bare_ionisation_energy_eV": 5.38, "bare_electron_affinity_eV": 3.25}, "fit": "5 cells of ZnP₂(001) on 4 of NaHoS₂(10-14), with [2-10] along [4-40-1], in 125.4 Å² and 232 atoms; the film is strained by +0.1% and −1.2% in the plane and +0.4% along its normal", "values": {"valence_offset_eV": 1.11, "conduction_offset_eV": 0.13, "work_of_separation_J_per_m2": 0.51, "shortest_distance_across_A": 2.42, "interface_dipole_eV": 0.72, "alignment": "between types I and II, as the two conduction edges are nearly level"}, "standard_errors": {}, "definitions": {"valence_offset_eV": "The film's valence edge less the substrate's.", "conduction_offset_eV": "The film's conduction edge less the substrate's.", "work_of_separation_J_per_m2": "The energy to part the interface into two relaxed slabs, with the film still strained.", "shortest_distance_across_A": "The shortest distance between an atom of the substrate and one of the film.", "interface_dipole_eV": "How far joining raises the film's levels against the substrate's, from where a common vacuum level puts them."}, "search": ["the learned potential PET-MAD, with D3's dispersion, relaxed 32 placings, and has a work of separation of 0.56 J/m² for this one", "NaHoS₂ ends, before relaxing and in one cell of its face, in NaHoS₂, NaHoS₂ at 2.9 Å", "ZnP₂ ends, before relaxing and in one cell of its face, in ZnP, P₂ at 1.4 Å, ZnP at 2.7 Å", "ZnP₂ is chiral, and the search may have laid it in either hand", "the potential has no spin, and was given Y in place of Ho"], "other_endings": [], "bonding": "shortest distance across 2.42 Å (Zn–S, the film's atom first); contacts within 1.17 times their covalent radii and 0.7 Å of both atoms' shortest: Zn–S 2.4 per nm² at 2.42–2.62 Å, P–Ho 2.4 per nm² at 2.82–3.21 Å, P–Na 1.6 per nm² at 2.96–3.16 Å, Zn–Ho 0.8 per nm² at 3.52 Å", "structure": {"cell_A": [[7.865, 7.97, 0.0], [-7.865, 7.97, 0.0], [0.0, 0.0, 50.4]], "symbols": "S Na Ho S S Na Ho S S Na Ho S S Na Ho S S Na Ho S S Na Ho S S Na Ho S S Na Ho S S Na Ho S S Na Ho S S Na Ho S S Na Ho S S Na Ho S S Na Ho S S Na Ho S S Na Ho S S Na Ho S S Na Ho S S Na Ho S S Na Ho S S Na Ho S S Na Ho S S Na Ho S S Na Ho S S Na Ho S S Na Ho S S Na Ho S S Na Ho S Zn P P P P Zn Zn P P P P Zn Zn P P P P Zn Zn P P P P Zn Zn P P P P Zn Zn P P P P Zn Zn P P P P Zn Zn P P P P Zn Zn P P P P Zn Zn P P P P Zn Zn P P P P Zn Zn P P P P Zn Zn P P P P Zn Zn P P P P Zn Zn P P P P Zn Zn P P P P Zn Zn P P P P Zn Zn P P P P Zn Zn P P P P Zn Zn P P P P Zn", "substrate_atoms": 112, "positions_from_the_learned_potential_A": [[5.9, 6.38, 7.09], [3.94, 4.3, 7.22], [-3.93, 8.15, 7.38], [-1.97, 10.08, 7.3], [0.0, 8.32, 10.03], [5.9, 6.21, 10.02], [-1.97, 10.24, 10.03], [3.93, 4.14, 10.12], [-1.97, 10.28, 12.79], [-3.93, 8.18, 12.87], [3.93, 4.19, 12.87], [5.9, 6.08, 12.94], [-0.0, 12.22, 15.59], [-1.97, 10.12, 15.66], [5.9, 6.13, 15.66], [-3.93, 8.02, 15.74], [5.9, 6.19, 18.39], [3.93, 4.09, 18.46], [-3.93, 8.07, 18.46], [-1.97, 9.96, 18.54], [0.08, 8.1, 21.23], [5.84, 6.0, 21.23], [-1.95, 9.97, 21.25], [-3.98, 11.83, 21.35], [-1.77, 10.02, 23.93], [-3.9, 8.03, 24.08], [-0.01, 12.1, 23.79], [-2.07, 13.71, 23.98], [1.97, 6.38, 7.09], [0.0, 4.3, 7.22], [0.0, 0.18, 7.38], [1.97, 2.11, 7.3], [-3.93, 8.32, 10.03], [1.96, 6.21, 10.02], [1.97, 2.27, 10.03], [-0.0, 4.14, 10.12], [1.97, 2.31, 12.79], [0.0, 0.21, 12.87], [0.0, 4.19, 12.87], [1.97, 6.08, 12.94], [3.93, 4.25, 15.59], [1.97, 2.15, 15.66], [1.97, 6.13, 15.66], [0.0, 0.05, 15.74], [1.97, 6.19, 18.39], [0.0, 4.09, 18.46], [0.0, 0.1, 18.46], [-5.9, 9.96, 18.54], [-3.93, 8.1, 21.21], [2.01, 6.0, 21.25], [1.93, 1.99, 21.33], [-0.01, 3.95, 21.51], [1.89, 1.99, 24.1], [7.62, 7.89, 24.08], [-3.83, 11.76, 24.06], [2.15, 5.66, 24.71], [-5.9, 6.38, 7.09], [0.0, 12.27, 7.22], [0.0, 8.15, 7.38], [1.97, 10.08, 7.3], [3.93, 8.32, 10.03], [-5.9, 6.21, 10.02], [1.97, 10.24, 10.03], [-0.0, 12.11, 10.12], [1.97, 10.28, 12.79], [0.0, 8.18, 12.87], [0.0, 12.16, 12.87], [-5.9, 6.08, 12.94], [-3.93, 4.25, 15.59], [1.97, 10.12, 15.66], [-5.9, 6.13, 15.66], [0.0, 8.02, 15.74], [-5.9, 6.19, 18.39], [-0.0, 12.06, 18.46], [-0.0, 8.07, 18.46], [1.97, 9.96, 18.54], [3.94, 8.14, 21.24], [-5.92, 6.06, 21.18], [2.01, 10.06, 21.26], [-0.01, 11.91, 21.19], [2.04, 10.29, 23.95], [0.22, 8.04, 24.13], [-4.06, 4.32, 24.1], [1.81, 14.01, 23.9], [-1.96, 6.38, 7.09], [-3.93, 4.3, 7.22], [3.93, 8.15, 7.38], [-1.97, 2.11, 7.3], [0.0, 0.34, 10.03], [-1.97, 6.21, 10.02], [-1.97, 2.27, 10.03], [-3.93, 4.14, 10.12], [-1.97, 2.31, 12.79], [3.93, 8.18, 12.87], [-3.93, 4.19, 12.87], [-1.97, 6.08, 12.94], [-0.0, 4.25, 15.59], [-1.97, 2.15, 15.66], [-1.97, 6.13, 15.66], [3.93, 8.02, 15.74], [-1.97, 6.19, 18.39], [-3.93, 4.09, 18.46], [3.93, 8.07, 18.46], [5.9, 9.96, 18.54], [-0.08, 0.17, 21.21], [-1.91, 6.08, 21.31], [-1.99, 2.07, 21.31], [-3.87, 4.03, 21.39], [-2.16, 2.25, 24.32], [3.9, 7.87, 24.12], [0.04, 3.98, 24.25], [-1.89, 6.06, 24.41], [1.75, 7.78, 42.91], [-1.92, 7.33, 43.31], [-0.32, 7.86, 41.94], [-1.73, 11.07, 41.92], [-0.57, 9.69, 40.71], [-0.03, 5.96, 40.55], [-1.64, 9.24, 38.7], [0.97, 6.56, 38.53], [1.3, 4.79, 37.34], [-0.28, 7.91, 37.31], [-1.62, 6.7, 36.11], [0.99, 9.35, 35.94], [-2.05, 7.82, 34.1], [1.6, 8.35, 33.93], [-0.15, 8.01, 32.72], [1.38, 4.83, 32.7], [0.18, 6.19, 31.51], [-0.38, 9.9, 31.31], [1.26, 6.72, 29.51], [-1.41, 9.31, 29.29], [-1.81, 11.11, 28.12], [-0.16, 7.93, 28.05], [1.21, 8.98, 26.76], [-1.41, 6.34, 26.75], [-1.39, 14.16, 42.91], [2.8, 5.74, 43.31], [4.4, 6.26, 41.94], [2.99, 9.47, 41.92], [4.15, 8.1, 40.71], [-3.18, 12.34, 40.55], [3.08, 7.64, 38.7], [-2.18, 12.93, 38.53], [-1.85, 11.16, 37.34], [4.44, 6.32, 37.31], [3.1, 5.11, 36.11], [5.71, 7.76, 35.94], [2.67, 6.22, 34.1], [6.32, 6.76, 33.93], [4.57, 6.41, 32.72], [-1.77, 11.21, 32.7], [-2.96, 12.57, 31.5], [4.34, 8.31, 31.32], [-1.91, 13.04, 29.46], [3.38, 7.78, 29.27], [3.03, 9.49, 27.96], [4.62, 6.41, 28.05], [6.06, 7.47, 26.83], [3.16, 5.03, 26.82], [0.18, 3.0, 42.91], [4.37, 10.52, 43.31], [-1.89, 3.07, 41.94], [-3.3, 6.29, 41.92], [-2.14, 4.91, 40.71], [6.26, 9.15, 40.55], [-3.21, 4.45, 38.7], [-0.61, 1.78, 38.53], [7.59, 7.98, 37.34], [-1.85, 3.13, 37.31], [4.67, 9.89, 36.11], [-0.58, 4.57, 35.94], [4.24, 11.0, 34.1], [0.03, 3.57, 33.93], [-1.72, 3.23, 32.72], [7.67, 8.02, 32.7], [6.45, 9.36, 31.53], [-1.93, 5.12, 31.35], [-0.31, 1.83, 29.56], [-2.97, 4.46, 29.39], [-3.27, 6.25, 28.2], [-1.67, 3.14, 28.18], [-0.27, 4.27, 27.04], [5.12, 9.63, 26.69], [-2.96, 9.38, 42.91], [-6.64, 8.93, 43.31], [-5.04, 9.45, 41.94], [1.42, 4.69, 41.92], [2.58, 3.31, 40.71], [-4.75, 7.56, 40.55], [1.5, 2.86, 38.7], [-3.75, 8.15, 38.53], [-3.42, 6.38, 37.34], [-5.0, 9.51, 37.31], [-6.34, 8.29, 36.11], [-3.73, 10.95, 35.94], [1.1, 1.44, 34.1], [-3.12, 9.95, 33.93], [-4.87, 9.6, 32.72], [-3.34, 6.42, 32.7], [-4.54, 7.78, 31.5], [2.81, 3.53, 31.37], [-3.48, 8.22, 29.47], [1.78, 2.91, 29.42], [1.41, 4.71, 28.32], [-4.82, 9.63, 28.1], [-3.56, 10.78, 26.83], [-5.98, 7.95, 27.05], [3.33, 12.56, 42.91], [-0.35, 12.12, 43.31], [1.25, 12.64, 41.94], [7.71, 7.88, 41.92], [1.01, 14.47, 40.71], [1.54, 10.75, 40.55], [-0.07, 14.02, 38.7], [2.54, 11.34, 38.53], [2.87, 9.57, 37.34], [1.29, 12.69, 37.31], [-0.05, 11.48, 36.11], [-5.3, 6.16, 35.94], [-0.48, 12.6, 34.1], [-4.69, 5.16, 33.93], [1.42, 12.79, 32.72], [2.95, 9.61, 32.7], [1.74, 10.95, 31.49], [1.21, 14.68, 31.33], [2.8, 11.35, 29.42], [0.23, 14.06, 29.31], [7.71, 7.91, 28.19], [1.49, 12.77, 28.02], [-4.9, 5.85, 26.79], [0.26, 11.05, 27.12]], "relaxed_positions_A": [[5.9, 6.38, 7.09], [3.94, 4.3, 7.22], [-3.93, 8.15, 7.38], [-1.97, 10.08, 7.3], [0.0, 8.32, 10.03], [5.9, 6.21, 10.02], [-1.97, 10.24, 10.03], [3.93, 4.14, 10.12], [-1.97, 10.28, 12.79], [-3.93, 8.18, 12.87], [3.93, 4.19, 12.87], [5.9, 6.08, 12.94], [0.0, 12.22, 15.59], [-1.97, 10.12, 15.66], [5.9, 6.13, 15.66], [-3.93, 8.02, 15.74], [5.9, 6.19, 18.39], [3.93, 4.09, 18.46], [-3.93, 8.07, 18.46], [-1.97, 9.96, 18.54], [0.07, 8.12, 21.2], [5.84, 6.0, 21.22], [-1.95, 9.96, 21.24], [-3.98, 11.81, 21.34], [-1.77, 10.03, 23.9], [-3.91, 8.01, 24.11], [-0.02, 12.1, 23.75], [-2.07, 13.69, 23.96], [1.97, 6.38, 7.09], [0.0, 4.3, 7.22], [0.0, 0.18, 7.38], [1.97, 2.11, 7.3], [-3.93, 8.32, 10.03], [1.96, 6.21, 10.02], [1.97, 2.27, 10.03], [-0.0, 4.14, 10.12], [1.97, 2.31, 12.79], [0.0, 0.21, 12.87], [0.0, 4.19, 12.87], [1.97, 6.08, 12.94], [3.93, 4.25, 15.59], [1.97, 2.15, 15.66], [1.97, 6.13, 15.66], [0.0, 0.05, 15.74], [1.97, 6.19, 18.39], [0.0, 4.09, 18.46], [0.0, 0.1, 18.46], [-5.9, 9.96, 18.54], [-3.93, 8.11, 21.18], [2.01, 5.99, 21.29], [1.93, 1.99, 21.31], [-0.01, 3.93, 21.49], [1.9, 2.0, 24.04], [7.64, 7.89, 24.09], [-3.83, 11.76, 24.02], [2.14, 5.63, 24.67], [-5.9, 6.38, 7.09], [0.0, 12.27, 7.22], [0.0, 8.15, 7.38], [1.97, 10.08, 7.3], [3.93, 8.32, 10.03], [-5.9, 6.21, 10.02], [1.97, 10.24, 10.03], [-0.0, 12.11, 10.12], [1.97, 10.28, 12.79], [0.0, 8.18, 12.87], [0.0, 12.16, 12.87], [-5.9, 6.08, 12.94], [-3.93, 4.25, 15.59], [1.97, 10.12, 15.66], [-5.9, 6.13, 15.66], [0.0, 8.02, 15.74], [-5.9, 6.19, 18.39], [0.0, 12.06, 18.46], [0.0, 8.07, 18.46], [1.97, 9.96, 18.54], [3.93, 8.15, 21.22], [-5.92, 6.05, 21.16], [2.0, 10.05, 21.25], [-0.01, 11.89, 21.17], [2.03, 10.28, 23.92], [0.19, 8.01, 24.14], [-4.06, 4.29, 24.07], [1.82, 13.97, 23.85], [-1.96, 6.38, 7.09], [-3.93, 4.3, 7.22], [3.93, 8.15, 7.38], [-1.97, 2.11, 7.3], [0.0, 0.34, 10.03], [-1.97, 6.21, 10.02], [-1.97, 2.27, 10.03], [-3.93, 4.14, 10.12], [-1.97, 2.31, 12.79], [3.93, 8.18, 12.87], [-3.93, 4.19, 12.87], [-1.97, 6.08, 12.94], [0.0, 4.25, 15.59], [-1.97, 2.15, 15.66], [-1.97, 6.13, 15.66], [3.93, 8.02, 15.74], [-1.97, 6.19, 18.39], [-3.93, 4.09, 18.46], [3.93, 8.07, 18.46], [5.9, 9.96, 18.54], [-0.07, 0.18, 21.18], [-1.92, 6.07, 21.33], [-1.99, 2.07, 21.31], [-3.88, 4.0, 21.37], [-2.14, 2.24, 24.24], [3.9, 7.86, 24.15], [0.04, 3.96, 24.21], [-1.9, 6.01, 24.36], [1.74, 7.79, 42.92], [-1.93, 7.35, 43.32], [-0.33, 7.87, 41.95], [-1.74, 11.08, 41.92], [-0.57, 9.7, 40.72], [-0.04, 5.98, 40.56], [-1.65, 9.25, 38.71], [0.96, 6.57, 38.54], [1.29, 4.8, 37.35], [-0.29, 7.92, 37.31], [-1.63, 6.71, 36.12], [0.98, 9.36, 35.95], [-2.06, 7.83, 34.11], [1.59, 8.36, 33.93], [-0.16, 8.02, 32.73], [1.37, 4.84, 32.71], [0.18, 6.21, 31.51], [-0.39, 9.91, 31.31], [1.25, 6.7, 29.5], [-1.39, 9.3, 29.27], [-1.82, 11.09, 28.09], [-0.16, 7.91, 28.02], [1.22, 8.96, 26.74], [-1.41, 6.31, 26.72], [-1.4, 14.17, 42.92], [2.79, 5.75, 43.32], [4.39, 6.27, 41.95], [2.98, 9.49, 41.92], [4.14, 8.11, 40.72], [-3.19, 12.35, 40.56], [3.07, 7.66, 38.71], [-2.19, 12.95, 38.54], [-1.86, 11.18, 37.35], [4.43, 6.33, 37.31], [3.09, 5.12, 36.12], [5.7, 7.77, 35.95], [2.66, 6.23, 34.11], [6.31, 6.77, 33.93], [4.56, 6.43, 32.73], [-1.78, 11.22, 32.71], [-2.96, 12.59, 31.5], [4.34, 8.33, 31.32], [-1.91, 13.02, 29.45], [3.38, 7.77, 29.25], [3.01, 9.48, 27.96], [4.63, 6.4, 28.02], [6.06, 7.44, 26.79], [3.17, 5.01, 26.8], [0.17, 3.01, 42.92], [4.36, 10.53, 43.32], [-1.9, 3.09, 41.95], [-3.31, 6.3, 41.92], [-2.15, 4.92, 40.72], [6.25, 9.16, 40.56], [-3.22, 4.47, 38.71], [-0.61, 1.79, 38.54], [7.58, 7.99, 37.35], [-1.86, 3.14, 37.31], [4.66, 9.9, 36.12], [-0.59, 4.58, 35.95], [4.23, 11.02, 34.11], [0.02, 3.58, 33.93], [-1.73, 3.24, 32.73], [7.66, 8.03, 32.71], [6.45, 9.38, 31.52], [-1.93, 5.14, 31.35], [-0.3, 1.81, 29.54], [-2.93, 4.46, 29.37], [-3.27, 6.24, 28.18], [-1.67, 3.13, 28.15], [-0.26, 4.24, 26.99], [5.09, 9.61, 26.71], [-2.97, 9.39, 42.92], [-6.65, 8.94, 43.32], [-5.05, 9.46, 41.95], [1.41, 4.7, 41.92], [2.57, 3.33, 40.72], [-4.76, 7.57, 40.56], [1.49, 2.87, 38.71], [-3.76, 8.16, 38.54], [-3.43, 6.39, 37.35], [-5.01, 9.52, 37.31], [-6.35, 8.31, 36.12], [-3.74, 10.96, 35.95], [1.09, 1.45, 34.11], [-3.12, 9.96, 33.93], [-4.88, 9.61, 32.73], [-3.35, 6.44, 32.71], [-4.54, 7.8, 31.5], [2.81, 3.55, 31.37], [-3.49, 8.22, 29.46], [1.8, 2.9, 29.41], [1.42, 4.69, 28.29], [-4.83, 9.62, 28.07], [-3.56, 10.75, 26.78], [-5.96, 7.9, 27.03], [3.32, 12.58, 42.92], [-0.36, 12.13, 43.32], [1.24, 12.65, 41.95], [7.7, 7.89, 41.92], [1.0, 14.49, 40.72], [1.53, 10.76, 40.56], [-0.08, 14.03, 38.71], [2.53, 11.35, 38.54], [2.86, 9.58, 37.35], [1.28, 12.71, 37.31], [-0.06, 11.49, 36.12], [-5.31, 6.18, 35.95], [-0.49, 12.61, 34.11], [-4.7, 5.18, 33.93], [1.41, 12.8, 32.73], [2.94, 9.63, 32.71], [1.74, 10.97, 31.49], [1.21, 14.7, 31.34], [2.82, 11.34, 29.44], [0.24, 14.06, 29.3], [7.72, 7.89, 28.16], [1.5, 12.75, 28.03], [-4.9, 5.79, 26.78], [0.27, 11.03, 27.1]], "largest_force_eV_per_A": 0.029}, "run_times": ["structure search with the learned potential PET-MAD and D3 (232 atoms): 545 s on 16 vCPUs (AMD EPYC).", "r²SCAN+rVV10 potentials and edges of a bulk crystal in our DFT code, 2 runs (4 to 24 atoms): 4 to 7 s each on 16 vCPUs (AMD EPYC).", "HSE06 band edges of a bulk crystal in our DFT code (4 atoms): 23 s on 16 vCPUs (Intel Xeon).", "HSE06 band edges of a bulk crystal in our DFT code (24 atoms): 18 s on 60 vCPUs (AMD EPYC).", "r²SCAN+rVV10 relaxation of a slab in our DFT code, 3 runs (112 to 232 atoms): 107 to 1,715 s each on 16 vCPUs (Intel Xeon).", "r²SCAN+rVV10 single point of a slab in our DFT code, 3 runs (112 to 232 atoms): 58 to 433 s each on 16 vCPUs (Intel Xeon)."]}